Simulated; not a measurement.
{"film": "amorphous InGaZnO₄ of low density (4.75 g/cm³)", "defect": "an added H₂ molecule", "series": "H₂ molecules in amorphous InGaZnO₄ of low density (4.75 g/cm³), from site to site", "method": "Plane-wave PAW DFT in our DFT code, at the one k-point (¼, ¼, ¼) and at the film's own fixed lattice. r²SCAN found the structures, with the middle of a smooth cutoff at 330 eV in the searches and then at 540 eV. HSE06, DD-PBE0 and HISS are single points at those structures, at 510 eV. DD-PBE0 has 1/ε∞ = 0.337 of exact exchange, by the film's calculated ε∞, and HISS is a double range-separated hybrid. An even number of electrons was relaxed without spin, and then tested for a lower magnetic state in r²SCAN, but in the hybrids only at saddles with a narrow gap. \"HSE06, relaxed\" is no single point, but has each structure converged again in HSE06. At each charge DFT relaxed starting structures about the site, and for a full shell that stayed there a learned potential proposed more. The lowest form at the site was taken, which needn't be the lowest in the cell. Where hops were searched, it then settled, step by step, into any lower minimum that it reaches with its electrons kept, either over less than 0.2 eV or, if that minimum is no hop away, by a way no higher than its lowest hop. Values are for the settled form unless they say otherwise. Only intact H₂ was searched, and a split pair may lie lower. Its turning is treated as a harmonic vibration, which is crude in a wide void. A hop moves an O or H by over 1.5 Å to another site, or changes what an H is bonded to. It keeps any trapped electrons at every minimum and saddle on its way, and in r²SCAN has a barrier back of at least 0.15 eV. Its barrier is r²SCAN's highest saddle over the start, with no zero-point energy or correction for images. Where it has several, those within 0.1 eV of that one were tested too, and some lower ones, as where its prefactor is large. Its rate adds the waiting time over any of them that lengthens the wait by a quarter or more in some method. An untested one may still be the slowest. A rate is along that one way, and counts no time in any minimum but the start. A hop's end may fall further. A single hop may be undone, so these aren't the activation energies of diffusion. Climbing-image nudged elastic bands (NEBs) ran towards the likeliest neighbouring minima. A saddle was sought at each hump, and any that converged was relaxed down both sides, until saddles, or NEBs with no hump, joined the two ends, or a few rounds had run. The lowest hops found are given, with each sort of end in turn. Rates are from harmonic transition-state theory with quantum modes and no thermal expansion, times Skodje and Truhlar's tunnelling factor for a parabolic barrier. A prefactor is one saddle's rate divided by exp(−barrier/kT), so it includes the zero-point energy, which the barrier leaves out. Every method's rate has r²SCAN's prefactor, in which any other mode within 15 cm⁻¹ of zero counts as 15. The modes are the whole cell's, at the lower cutoff. Structures and charges are r²SCAN's. In, Ga and Zn count as bonded to O within 2.65, 2.35 and 2.5 Å, and to H within 2.45, 2.2 and 2.25. A bond to O is broken or made if it passes that by 0.15 Å on both sides. Coordinates are in Å from the O, the vacant site, the H or the middle of two H.", "film's_making": "The film is modelled by 8 cubic, periodic and stoichiometric cells of 168 atoms, with no surface and no hydrogen of their own. A learned potential cooled each from a melt, at 10 K/ps from 1,900 to 700 K, in a swollen box that it then released, which left it less dense, with wider voids. r²SCAN relaxed the cells to zero pressure, though a cube keeps a shear stress of about 1 GPa, and aged them: it put a vacancy (neutral, and +2) or a proton at each O, or a hydride beside each metal atom, relaxed, undid that and relaxed again, and kept any form that was over 0.04 eV lower with no O–O or metal–metal bond. A wider search can still find lower ones. A sputtered or ALD film isn't made so, and its structure may differ.", "known_errors": "At 34 sites r²SCAN's search was repeated with twice the effort and another seed. Of their 50 lowest barriers, 37 stayed within 0.05 eV. The rest moved by a median of 24%, and three several-fold, mostly as the defect began in another form. At the full cutoff and with opposite finite differences, 12 hops' r²SCAN prefactors moved by 0.08 of a decade (root mean square; 20%), but the harmonic approximation itself wasn't tested. Converged again in cells eight times as large, in r²SCAN at the lower cutoff, 61 barriers moved by 0.10 eV (root mean square; 12% of their mean), and most where the defect rearranges the film widely. Nine more had saddles whose filled level lay over r²SCAN's conduction edge or within 0.3 eV of it, and at least four of those ionised. Even with their electrons kept at the defect, the nine fell by 25% on average (17% in HSE06 at those structures), and two by over 75%. At the same structures, 31 r²SCAN barriers differed in VASP by 0.05 eV (root mean square; 6%). Against the RPA at the same structures, 36 barriers of defects with H were on average 12% lower in r²SCAN, and 7 to 8% in HSE06 and DD-PBE0, while HISS's scattered by 12%. For 24 of bare vacancies, the root mean square difference was 5% in HSE06 and DD-PBE0, 10% in r²SCAN and 14% in HISS.", "lab_check": "We found no measured barrier or rate that is known to be this defect's, so these values are unchecked. Models of films' anneals and transistors' drift that were built on like calculations have missed their tests against measurements.", "cell": {"atoms": "In24 Ga24 Zn24 O96", "side_Å": 13.71, "film's_density_g/cm³": 4.75}, "site": "cell 4, site 77, an O that was chosen beside its cell's widest void", "charges": [{"charge": "0", "start": {"hydrogen_is": "one H on metal and a hydroxyl", "hydrogen": [{"nearest_O_Å": 0.967, "next_O_Å": 2.42, "between_those_O_Å": 2.8, "nearest_O's_metals": "Ga at 1.88 Å (4 O), In at 2.14 Å (4 O)", "other_H_Å": 4.624, "Bader_charge_e": 0.6}, {"nearest_O_Å": 2.727, "its_metals": "Zn at 1.88 Å (4 O), In at 1.89 Å (4 O)", "other_H_Å": 4.624, "Bader_charge_e": -0.43}]}, "search": "132 relaxations at neighbouring places, 79 NEBs and 91 saddles", "hops": [{"hop": "the proton moves to another O", "saddles_on_the_way": 1, "places_move,_whichever_atoms_take_them,_by_Å": {"the hydroxyl's O": 3.17, "the proton": 4.04, "the hydride": 0.07}, "film's_change": {"furthest_move": "O by 0.82 Å", "move_over_0.5_Å": "1 O"}, "saddle": {"its_unstable_mode_moves_most": "H", "hydrogen": [{"nearest_O_Å": 1.211, "next_O_Å": 1.25, "between_those_O_Å": 2.38, "nearest_O's_metals": "Ga at 1.81 Å (4 O), In at 2.10 Å (5 O)", "other_H_Å": 4.059, "Bader_charge_e": 0.61}, {"nearest_O_Å": 2.726, "its_metals": "In at 1.87 Å (4 O), Zn at 1.91 Å (4 O)", "other_H_Å": 4.059, "Bader_charge_e": -0.42}], "atoms_within_3.5_Å_of_the_moving_H_xyz": "H 0.00 0.00 0.00; O -1.11 0.03 -0.48; O 0.87 -0.57 0.70; In -1.09 -1.65 0.78; Ga -1.46 0.82 -2.07; In 2.67 0.66 0.41; O 2.47 0.01 -1.59; O -0.73 -1.19 2.75; In 1.40 -1.35 2.70; O -0.14 0.85 -3.33; Zn 1.68 1.34 -2.74", "imaginary_wavenumber_cm⁻¹": 1086}, "end": {"hydrogen_is": "one H on metal and a hydroxyl", "hydrogen": [{"nearest_O_Å": 0.969, "next_O_Å": 2.47, "between_those_O_Å": 2.91, "nearest_O's_metals": "In at 2.23 Å (4 O), In at 2.23 Å (5 O), In at 2.38 Å (5 O)", "other_H_Å": 3.445, "Bader_charge_e": 0.57}, {"nearest_O_Å": 2.729, "its_metals": "In at 1.86 Å (4 O), Zn at 1.98 Å (4 O)", "other_H_Å": 3.445, "Bader_charge_e": -0.43}]}, "end_over_the_start_eV": {"r²SCAN": 0.13, "HSE06": 0.09, "DD-PBE0": 0.07, "HISS": 0.06, "HSE06, relaxed": 0.09}, "barrier_eV": {"r²SCAN": 0.62, "HSE06": 0.71, "DD-PBE0": 0.77, "HISS": 0.84, "HSE06, relaxed": 0.71}, "barrier's_range_across_methods": {"eV": 0.22, "percent_of_their_mean": 31}, "zero-point_change_eV": -0.14, "rates": {"100 °C": {"prefactor_THz": 220.0, "log10_of_the_rate_per_second": {"r²SCAN": 6.0, "HSE06": 4.8, "DD-PBE0": 3.9, "HISS": 3.0, "HSE06, relaxed": 4.8}, "range_in_decades": 3.0, "H's_rate_over_D's": 6.0}, "250 °C": {"prefactor_THz": 43.0, "log10_of_the_rate_per_second": {"r²SCAN": 7.7, "HSE06": 6.8, "DD-PBE0": 6.2, "HISS": 5.5, "HSE06, relaxed": 6.8}, "range_in_decades": 2.1, "H's_rate_over_D's": 3.4}, "400 °C": {"prefactor_THz": 19.0, "log10_of_the_rate_per_second": {"r²SCAN": 8.7, "HSE06": 8.0, "DD-PBE0": 7.5, "HISS": 7.0, "HSE06, relaxed": 8.0}, "range_in_decades": 1.7, "H's_rate_over_D's": 2.6}}}, {"hop": "from one H on metal and a hydroxyl to two hydroxyls", "saddles_on_the_way": 1, "H_moves_Å": [2.2, 3.2], "film's_change": {"furthest_move": "O by 1.11 Å", "move_over_0.5_Å": "3 O and 1 In", "bonds_broken": "2 Zn–O"}, "saddle": {"its_unstable_mode_moves_most": "H", "hydrogen": [{"nearest_O_Å": 0.967, "next_O_Å": 2.47, "between_those_O_Å": 2.77, "nearest_O's_metals": "Ga at 1.89 Å (4 O), In at 2.13 Å (4 O)", "other_H_Å": 3.561, "Bader_charge_e": 0.58}, {"nearest_O_Å": 1.555, "its_metals": "In at 1.90 Å (4 O), Zn at 2.02 Å (4 O)", "other_H_Å": 3.561, "Bader_charge_e": -0.1}], "atoms_within_3.5_Å_of_the_moving_H_xyz": "H 0.00 0.00 0.00; O 0.25 1.26 0.88; In -0.58 -0.69 1.67; Zn -1.12 -0.24 -1.66; O -2.25 1.09 -0.72; Zn -0.94 2.44 -0.03; O 0.09 1.09 -2.49; O 1.38 -0.52 2.60; Zn 1.73 1.50 2.15; O -2.23 0.36 2.44; Zn -3.27 0.50 0.84", "imaginary_wavenumber_cm⁻¹": 1330}, "end": {"hydrogen_is": "two hydroxyls", "hydrogen": [{"nearest_O_Å": 0.97, "next_O_Å": 2.47, "between_those_O_Å": 2.76, "nearest_O's_metals": "Ga at 1.89 Å (4 O), In at 2.12 Å (4 O)", "other_H_Å": 5.108, "Bader_charge_e": 0.59}, {"nearest_O_Å": 0.967, "next_O_Å": 2.69, "between_those_O_Å": 3.21, "nearest_O's_metals": "Zn at 1.95 Å (4 O), Zn at 2.05 Å (4 O), In at 2.54 Å (4 O)", "other_H_Å": 5.108, "Bader_charge_e": 0.58}], "trapped_electrons": {"of_the_highest_filled_level": "In with 4 O has 32% (and gains 0.84 e), Zn with 4 O has 15% (and gains 0.27 e)", "closest_of_those_metals": "In–Zn at 2.93 Å, against 5.09 in the perfect film"}}, "end_over_the_start_eV": {"r²SCAN": -0.4, "HSE06": -0.5, "DD-PBE0": -0.44, "HISS": -0.44, "HSE06, relaxed": -0.48}, "barrier_eV": {"r²SCAN": 1.77, "HSE06": 1.87, "DD-PBE0": 1.99, "HISS": 2.07, "HSE06, relaxed": 1.87}, "barrier's_range_across_methods": {"eV": 0.29, "percent_of_their_mean": 15}, "zero-point_change_eV": -0.04, "rates": {"100 °C": {"prefactor_THz": 250.0, "log10_of_the_rate_per_second": {"r²SCAN": -9.6, "HSE06": -10.8, "DD-PBE0": -12.5, "HISS": -13.5, "HSE06, relaxed": -10.9}, "range_in_decades": 3.9, "H's_rate_over_D's": 3.8}, "250 °C": {"prefactor_THz": 93.0, "log10_of_the_rate_per_second": {"r²SCAN": -3.1, "HSE06": -4.0, "DD-PBE0": -5.2, "HISS": -5.9, "HSE06, relaxed": -4.1}, "range_in_decades": 2.8, "H's_rate_over_D's": 2.0}, "400 °C": {"prefactor_THz": 68.0, "log10_of_the_rate_per_second": {"r²SCAN": 0.5, "HSE06": -0.1, "DD-PBE0": -1.1, "HISS": -1.6, "HSE06, relaxed": -0.2}, "range_in_decades": 2.2, "H's_rate_over_D's": 1.7}}}, {"hop": "from one H on metal and a hydroxyl to H₂", "saddles_on_the_way": 5, "H_moves_Å": [7.44, 7.79], "film's_change": {"furthest_move": "In by 1.26 Å", "move_over_0.5_Å": "1 In, 4 Zn and 1 O", "bonds_broken": "2 Zn–O", "bonds_made": "1 In–O and 1 Zn–O"}, "saddle": {"its_unstable_mode_moves_most": "H", "hydrogen": [{"nearest_O_Å": 1.992, "its_metals": "Zn at 1.93 Å (3 O)", "other_H_Å": 0.777, "Bader_charge_e": -0.19}, {"nearest_O_Å": 1.65, "its_metals": "In at 2.35 Å (5 O)", "other_H_Å": 0.777, "Bader_charge_e": 0.15}], "atoms_within_3.5_Å_of_the_moving_H_xyz": "H 0.00 0.00 0.00; H -0.02 -0.27 -0.73; Zn 1.81 0.37 0.54; O 0.40 1.46 1.29; Ga -1.30 1.79 0.64; O -0.39 -1.43 -1.85; O -2.32 0.17 0.69; In -1.92 -1.64 -0.45; O 2.47 -0.68 -0.91; Ga 1.34 -1.99 -1.69; O -1.02 2.66 -0.96; O -1.05 -2.60 1.37; O 2.06 2.06 -1.39", "imaginary_wavenumber_cm⁻¹": 390}, "end": {"hydrogen_is": "H₂", "hydrogen": [{"nearest_O_Å": 2.454, "other_H_Å": 0.752, "Bader_charge_e": -0.09}, {"nearest_O_Å": 2.12, "other_H_Å": 0.752, "Bader_charge_e": 0.06}]}, "end_over_the_start_eV": {"r²SCAN": 0.85, "HSE06": 1.04, "DD-PBE0": 1.06, "HISS": 1.04, "HSE06, relaxed": 1.07}, "barrier_eV": {"r²SCAN": 3.09, "HSE06": 3.36, "DD-PBE0": 3.43, "HISS": 3.47, "HSE06, relaxed": 2.87}, "barrier's_range_across_methods": {"eV": 0.61, "percent_of_their_mean": 19}, "zero-point_change_eV": -0.03, "rates": {"100 °C": {"prefactor_THz": 23.0, "log10_of_the_rate_per_second": {"r²SCAN": -28.4, "HSE06": -32.0, "DD-PBE0": -32.9, "HISS": -33.5, "HSE06, relaxed": -25.3}, "range_in_decades": 8.2, "H's_rate_over_D's": 1.5}, "250 °C": {"prefactor_THz": 18.0, "log10_of_the_rate_per_second": {"r²SCAN": -16.5, "HSE06": -19.1, "DD-PBE0": -19.8, "HISS": -20.2, "HSE06, relaxed": -14.3}, "range_in_decades": 5.8, "H's_rate_over_D's": 1.5}, "400 °C": {"prefactor_THz": 17.0, "log10_of_the_rate_per_second": {"r²SCAN": -9.9, "HSE06": -11.9, "DD-PBE0": -12.4, "HISS": -12.8, "HSE06, relaxed": -8.2}, "range_in_decades": 4.5, "H's_rate_over_D's": 1.4}}}]}], "note_on_the_runs": "A run of rough relaxations has up to four, with the time of all and the steps of the longest.", "run_times": ["rough r²SCAN relaxations of a search, in our DFT code, 36 runs (170 atoms): 99 to 818 s each on 8 vCPUs (AMD EPYC, Intel Xeon).", "rough r²SCAN bands, with their saddles and descents, in our DFT code, 79 runs (170 atoms): 81 to 3,539 s each on 8 vCPUs (AMD EPYC, Intel Xeon).", "r²SCAN saddle search and single point, in our DFT code, 3 runs (170 atoms): 379 to 441 s each on 8 vCPUs (AMD EPYC).", "single points in HSE06, DD-PBE0, HISS, with the search for lower states, in our DFT code, 6 runs (170 atoms): 40 to 77 s each on one H200.", "HSE06 saddle search and single point, in our DFT code, 3 runs (170 atoms): 46 to 74 s each on one H200.", "r²SCAN relaxation and single point, in our DFT code, 3 runs (170 atoms): 260 to 359 s each on 8 vCPUs (AMD EPYC, Intel Xeon).", "HSE06 relaxation and single point, in our DFT code, 3 runs (170 atoms): 25 to 32 s each on one H200.", "the whole cell's rough r²SCAN force constants, by finite differences, in our DFT code, 4 runs (170 atoms): 176 to 205 s each on one H200."]}